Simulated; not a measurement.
{"subject": "Segregation of Mg to the (20-21)[1-210] symmetric tilt boundary of Ru (hcp)", "series": ["Guests at the (20-21)[1-210] symmetric tilt boundary of Ru (hcp), in which the guest changes", "Mg at the grain boundaries of Ru (hcp), in which the boundary changes", "Mg at the (20-21)[1-210] symmetric tilt boundary of hcp metals, in which the host changes"], "method": "Plane-wave PAW r²SCAN, at a cutoff of 450 eV, with no spin–orbit coupling, zero-point energy or entropy. The periodic cell has 132 sites and one guest for every 0.72 nm² of the boundary, 8.1 Å from its images. Its size is fixed, and its second boundary, whose atoms are held, is 12.5 Å away. The learned potential PET-MAD proposed forms at the boundary from 23 starts. r²SCAN relaxed 6 of those forms, mostly the likeliest to be lowest. The perfect crystal, in a cell of 96 sites, was searched likewise. The starts had the guest both on sites and in holes, and an atom that it replaces goes to the perfect crystal. A guest beside a vacancy wasn't tried, and a large one may lie lower there. Relaxations ran to 0.015 eV/Å, looser than the program's default, on 5 k-points with a Gaussian smearing of 0.25 eV. Each energy is a single point on 33 k-points, at a smearing of 0.15 eV, with a search for lower electronic states, extrapolated to no smearing. In those the program solves a few k-points and interpolates to the rest, which isn't its default, and the search's trials take a coarser mesh. The other cells' meshes are about as dense. The other methods are such single points on r²SCAN's lowest structures, scaled to their own volume of Ru: PBEsol (360 eV, lengths × 0.9954) and RPBE (360 eV, lengths × 1.0116). Neighbours are an element's atoms up to 1.25 times as far as its nearest. A segregation energy is a form's energy less that of the guest's lowest form in the perfect crystal, so a negative one means that the boundary binds it. Whether the guest would dissolve or precipitate isn't tested.", "known_errors": "In our tests on 14 cases in metals, twice the area moved the lowest segregation energy by 0.04 eV on average (6% of the mean size, and at most 0.20 eV), and the change in the work of separation by 0.05 eV on average (5% of the mean size, and at most 0.39 eV). Harder searches on other potentials found a form over 0.05 eV lower, in the bulk or at the boundary, in none of 40 random cases, and on the faces in 1 of 40.", "lab_check": "This sort missed its lab check, of segregation energies in metals. Differences between guests' enthalpies in one metal were off by 0.43 eV, or 139% of their measured size. The median of three of our higher-energy boundaries stood for a polycrystal. Ours is the lowest site's energy at 0 K, while a measurement is made hot, and averages over many sites.", "clean_boundary": {"method": "r²SCAN", "crystal": "hcp", "disorientation_deg": 30.73, "energy_J_m2": 1.03, "excess_volume_A": 0.12, "work_of_separation_J_m2": 5.5, "roomiest_hole_radius_A": 2.03, "roomiest_hole_radius_in_the_bulk_A": 1.89, "repeat_in_coincidence_cells": 1, "found_by": "A search of 1,447 trials on interatomic potentials, ranked by the learned PET-MAD, varied the grains' slide, the boundary's number of atoms and its repeat, at the crystal's composition. r²SCAN relaxed the lowest candidates, and this is the lowest of those that ended soundly, or the simplest that ties with it."}, "in_the_perfect_crystal": [{"form": "in place of Ru", "r²SCAN": {"site_without_the_guest": {"neighbours": "12 Ru at a mean 2.67 Å", "Voronoi_volume_A3": 13.5}, "guest_to_neighbours_A": {"Ru": [2.69, 2.69, 2.69, 2.69, 2.69, 2.69, 2.74, 2.74, 2.74, 2.74, 2.74, 2.74]}, "guest_Voronoi_volume_A3": 14.1, "largest_move_of_the_host_A": 0.05, "guest_Bader_charge_e": 1.6}}], "at_the_boundary": [{"form": "in place of Ru, on the plane (the roomiest site)", "such_places_per_nm2": 4.18, "r²SCAN": {"site_without_the_guest": {"neighbours": "12 Ru at a mean 2.73 Å", "Voronoi_volume_A3": 14.7}, "guest_to_neighbours_A": {"Ru": [2.72, 2.72, 2.73, 2.73, 2.75, 2.75, 2.81, 2.81, 2.83, 2.83, 2.83, 2.83]}, "guest_Voronoi_volume_A3": 15.4, "largest_move_of_the_host_A": 0.06, "guest_Bader_charge_e": 1.59}}, {"form": "in place of Ru, 1.3 Å from the plane", "such_places_per_nm2": 8.37, "r²SCAN": {"site_without_the_guest": {"neighbours": "11 Ru at a mean 2.65 Å", "Voronoi_volume_A3": 13.9}, "guest_to_neighbours_A": {"Ru": [2.66, 2.68, 2.68, 2.69, 2.7, 2.7, 2.73, 2.73, 2.73, 2.78, 2.78]}, "guest_Voronoi_volume_A3": 14.8, "guest_Bader_charge_e": 1.59}}, {"form": "in place of Ru, 2.2 Å from the plane", "such_places_per_nm2": 8.37, "r²SCAN": {"site_without_the_guest": {"neighbours": "12 Ru at a mean 2.67 Å", "Voronoi_volume_A3": 13.5}, "guest_to_neighbours_A": {"Ru": [2.65, 2.65, 2.68, 2.69, 2.69, 2.71, 2.71, 2.73, 2.73, 2.75, 2.76, 2.8]}, "guest_Voronoi_volume_A3": 14.1, "largest_move_of_the_host_A": 0.07, "guest_Bader_charge_e": 1.59}}, {"form": "in place of Ru, 3.4 Å from the plane (the tightest site)", "such_places_per_nm2": 8.37, "r²SCAN": {"site_without_the_guest": {"neighbours": "12 Ru at a mean 2.66 Å", "Voronoi_volume_A3": 13.3}, "guest_to_neighbours_A": {"Ru": [2.65, 2.65, 2.67, 2.67, 2.67, 2.7, 2.7, 2.7, 2.7, 2.75, 2.75, 2.75]}, "guest_Voronoi_volume_A3": 13.9, "largest_move_of_the_host_A": 0.08, "guest_Bader_charge_e": 1.59}}, {"form": "in place of Ru, 2.4 Å from the plane", "such_places_per_nm2": 8.37, "r²SCAN": {"site_without_the_guest": {"neighbours": "12 Ru at a mean 2.69 Å", "Voronoi_volume_A3": 13.7}, "guest_to_neighbours_A": {"Ru": [2.65, 2.65, 2.66, 2.66, 2.73, 2.74, 2.75, 2.75, 2.8, 2.8, 2.82, 2.82]}, "guest_Voronoi_volume_A3": 14.5, "largest_move_of_the_host_A": 0.08, "guest_Bader_charge_e": 1.59}}, {"form": "in place of Ru, 1.2 Å from the plane", "such_places_per_nm2": 8.37, "r²SCAN": {"site_without_the_guest": {"neighbours": "10 Ru at a mean 2.62 Å", "Voronoi_volume_A3": 13.9}, "guest_to_neighbours_A": {"Ru": [2.47, 2.63, 2.63, 2.66, 2.66, 2.66, 2.66, 2.75, 2.75, 2.76]}, "guest_Voronoi_volume_A3": 14.6, "largest_move_of_the_host_A": 0.08, "guest_Bader_charge_e": 1.57}}], "cohesion": {"method": "The cell is parted at the weakest cut that was found for the clean boundary (others may be as weak) by 13 Å of vacuum, with a dipole correction, and relaxed. The change in the work of separation is the guest's energy on the faces less that in its lowest form at the boundary (Rice and Wang's measure), so a positive one strengthens it and a negative one embrittles it. This is ideal brittle parting, with no plasticity, and it matters only as far as the guest gathers there. r²SCAN relaxed 4 of the potential's forms on the faces.", "lab_check": "This sort passed its lab check, of the sign of a guest's effect on cohesion in metals. Most of those measurements are loose, and the size of the change is unchecked.", "doubts": ["Some of these results are doubtful; see the notes after them."], "with_the_guest_in_its_lowest_form_on_or_just_under_either_face": {"form": "added, 1.1 Å beyond the outermost plane of a face", "r²SCAN": {"guest_to_neighbours_A": {"Ru": [2.69, 2.74, 2.74, 2.75]}, "largest_move_of_the_host_A": 0.06, "guest_Bader_charge_e": 1.34, "change_in_work_function_eV": -0.74, "segregation_energy_eV": -2.0}, "change_in_work_of_separation_eV_per_guest": {"r²SCAN": -1.02, "PBEsol": -1.23, "RPBE": -0.83}, "at_this_coverage": {"r²SCAN": {"J_m2": -0.23, "percent_of_the_clean_work": -4.1}}, "agreement": "The methods agree on the sign. In r²SCAN, PBEsol and RPBE it lowers the work of separation of the boundary. They span 0.40 eV, or 33% of the largest."}, "with_the_guest_left_where_that_cut_finds_it": {"form": "in place of Ru, 0.3 Å beyond the outermost plane of a face", "r²SCAN": {"site_without_the_guest": {"neighbours": "8 Ru at a mean 2.63 Å"}, "guest_off_that_site_A": 0.53, "guest_to_neighbours_A": {"Ru": [2.75, 2.81, 2.81, 2.81, 2.81, 3.0, 3.01, 3.01]}, "largest_move_of_the_host_A": 0.07, "guest_Bader_charge_e": 1.47, "change_in_work_function_eV": -0.24, "segregation_energy_eV": -1.94}, "change_in_work_of_separation_eV_per_guest": {"r²SCAN": -0.95, "PBEsol": -1.08, "RPBE": -0.81}, "at_this_coverage": {"r²SCAN": {"J_m2": -0.21, "percent_of_the_clean_work": -3.9}}, "agreement": "The methods agree on the sign. In r²SCAN, PBEsol and RPBE it lowers the work of this parting, which isn't the easiest. They span 0.27 eV, or 25% of the largest."}, "notes_on_the_results": {"doubts": ["In r²SCAN, on the faces, the cell without the guest is magnetic, which may be an artefact."]}}, "structure": {"about": "The lowest form at the boundary, relaxed in r²SCAN, in Å, from the guest outwards. The boundary is normal to z.", "cell": [[8.112, 0.0, 0.0], [-4.056, 8.84, 0.0], [0.0, 0.0, 25.071]], "atoms": "Mg 0.00 0.00 0.00; Ru 0.00 -2.46 -1.14; Ru 0.00 -2.46 1.14; Ru -1.39 2.35 0.00; Ru 1.39 2.35 0.00; Ru -2.75 0.04 0.00; Ru 2.75 0.04 0.00; Ru 0.00 1.71 -2.23; Ru 0.00 1.71 2.23; Ru -1.36 -0.57 2.42; Ru -1.37 -0.57 -2.42; Ru 1.37 -0.57 -2.41; Ru 1.37 -0.57 2.42; Ru -2.69 -2.42 1.18; Ru -2.69 -2.42 -1.18; Ru 2.70 -2.42 1.18; Ru 2.70 -2.42 -1.18; Ru -2.69 1.68 -2.20; Ru -2.69 1.68 2.20; Ru 2.70 1.68 -2.20; Ru 2.70 1.68 2.20; Ru 0.00 4.17 1.33; Ru 0.00 4.17 -1.33; Ru -4.05 2.33 0.00; Ru 4.06 -0.56 -2.37; Ru 4.06 -0.56 2.37; Ru -1.35 -3.04 3.40; Ru -1.35 -3.04 -3.40; Ru 1.36 -3.04 -3.40; Ru 1.36 -3.04 3.40; Ru 0.00 -1.17 -4.66; Ru 0.00 -1.17 4.66; Ru -1.35 1.09 -4.49; Ru 1.36 1.09 -4.49; Ru -1.35 1.09 4.49; Ru 1.36 1.09 4.49; Ru -2.70 4.18 1.34; Ru -2.70 4.18 -1.34; Ru -1.35 3.55 3.53; Ru -1.35 3.55 -3.53; Ru 1.35 3.55 -3.53; Ru 1.35 3.55 3.53; Ru -2.69 -1.17 4.66; Ru -2.69 -1.17 -4.66; Ru 2.70 -1.17 -4.66; Ru 2.70 -1.17 4.66; Ru 4.06 -3.02 -3.39; Ru 4.06 -3.02 3.39; Ru -4.05 1.08 -4.49; Ru -4.05 1.08 4.49; Ru -4.05 3.52 3.52; Ru -4.05 3.52 -3.52; Ru 0.00 2.92 -5.81; Ru 0.00 2.92 5.81; Ru 0.01 -3.66 -5.62; Ru 0.01 -3.66 5.62; Ru 0.01 0.46 -6.74; Ru 0.01 0.47 6.74; Ru -5.41 4.18 1.34; Ru -5.41 4.17 -1.34; Ru -2.70 2.92 -5.81; Ru -2.70 2.92 5.81; Ru 2.71 2.92 -5.81; Ru 2.71 2.92 5.81; Ru 2.71 -3.66 -5.62; Ru 2.71 -3.65 5.62; Ru -2.70 0.46 -6.73; Ru -2.70 0.46 6.74; Ru 2.71 0.46 -6.73; Ru 2.71 0.46 6.74; Ru -1.35 -1.79 6.93; Ru -1.35 -1.80 -6.93; Ru 1.35 -1.80 -6.93; Ru 1.36 -1.79 6.93; Ru 4.06 -1.80 -6.93; Ru 4.06 -1.79 6.93; Ru -1.35 2.31 -8.06; Ru -1.35 2.31 8.06; Ru 1.35 2.31 -8.06; Ru 1.36 2.31 8.06; Ru 5.41 -3.65 5.62; Ru 5.41 -3.66 -5.62; Ru -1.35 -4.28 -7.88; Ru -1.35 -4.28 7.88; Ru 1.36 -4.28 -7.88; Ru 1.36 -4.28 7.88; Ru -1.35 -0.15 -9.02; Ru 1.36 -0.15 -9.02; Ru -1.35 -0.15 9.02; Ru 1.36 -0.15 9.02; Ru -4.05 2.31 8.06; Ru -4.05 2.31 -8.06; Ru 0.00 -2.43 -9.15; Ru 0.00 -2.43 9.15; Ru -2.70 -2.43 9.15; Ru -2.70 -2.43 -9.15; Ru 4.06 -4.28 -7.88; Ru 4.06 -4.28 7.88; Ru 2.71 -2.43 -9.15; Ru 2.71 -2.43 9.15; Ru 4.06 -0.15 -9.02; Ru 4.06 -0.15 9.02; Ru 0.00 1.70 -10.33; Ru 0.00 1.70 10.33; Ru -2.70 1.70 -10.33; Ru -2.70 1.70 10.33; Ru 2.71 1.70 -10.33; Ru 2.71 1.70 10.33; Ru -1.35 3.94 -10.17; Ru -1.35 3.94 10.17; Ru 1.36 3.94 -10.17; Ru 1.36 3.94 10.17; Ru 0.00 -0.79 -11.20; Ru 0.00 -0.79 11.21; Ru -2.70 -0.79 -11.20; Ru -2.70 -0.79 11.21; Ru 2.71 -0.79 -11.20; Ru 2.71 -0.79 11.21; Ru -4.05 3.94 -10.17; Ru -4.05 3.94 10.17; Ru -1.35 -3.03 -11.36; Ru -1.35 -3.03 11.36; Ru 1.36 -3.03 -11.36; Ru 1.36 -3.03 11.36; Ru 4.06 -3.03 -11.36; Ru 4.06 -3.03 11.36; Ru -1.35 1.08 -12.54; Ru 1.36 1.08 -12.54; Ru 0.00 3.34 -12.54; Ru -4.05 1.08 -12.54; Ru -2.70 3.34 -12.54; Ru -5.40 3.34 -12.54"}, "run_times": ["relaxations with the learned potential PET-MAD, which propose the guest's sites, 3 runs (96 to 132 atoms): 119 to 184 s each on 16 vCPUs (AMD EPYC).", "r²SCAN relaxation, 12 runs (96 to 132 atoms): 79 to 951 s each on 8 vCPUs (AMD EPYC, Intel Xeon).", "r²SCAN single point, with a search for lower electronic states, in the DFT code, 2 runs (96 atoms): 659 to 940 s each on 8 vCPUs (AMD EPYC).", "PBEsol stresses of the perfect crystal, for its lattice, in the DFT code (2 atoms): 13 s on 16 vCPUs (AMD EPYC).", "PBEsol single point, with a search for lower electronic states, in the DFT code, 2 runs (96 atoms): 295 to 524 s each on 8 vCPUs (AMD EPYC).", "RPBE stresses of the perfect crystal, for its lattice, in the DFT code (2 atoms): 13 s on 16 vCPUs (AMD EPYC).", "RPBE single point, with a search for lower electronic states, in the DFT code, 2 runs (96 atoms): 255 to 460 s each on 8 vCPUs (AMD EPYC).", "r²SCAN single point, with a search for lower electronic states, in the DFT code, 7 runs (132 atoms): 804 to 1,951 s each on 16 vCPUs (AMD EPYC, Intel Xeon).", "PBEsol single point, with a search for lower electronic states, in the DFT code (132 atoms): 893 s on 16 vCPUs (Intel Xeon).", "PBEsol single point, with a search for lower electronic states, in the DFT code, 2 runs (132 atoms): 21 to 32 s each on one H200.", "RPBE single point, with a search for lower electronic states, in the DFT code (132 atoms): 535 s on 16 vCPUs (Intel Xeon 6975P-C).", "RPBE single point, with a search for lower electronic states, in the DFT code, 2 runs (132 atoms): 25 to 38 s each on one H200.", "r²SCAN relaxation, 4 runs (132 to 133 atoms): 280 to 590 s each on 16 vCPUs (AMD EPYC, Intel Xeon).", "r²SCAN relaxation, 2 runs (132 to 133 atoms): 18 to 19 s each on one H100.", "r²SCAN single point, with a search for lower electronic states, in the DFT code, in which at least one calculation stopped for want of memory (132 atoms): 4,248 s on 16 vCPUs (AMD EPYC).", "r²SCAN single point, with a search for lower electronic states, in the DFT code (132 atoms): 178 s on one H200.", "r²SCAN single point, with a search for lower electronic states, in the DFT code, 2 runs (132 to 133 atoms): 150 to 179 s each on one H100.", "PBEsol single point, with a search for lower electronic states, in the DFT code, 2 runs (132 to 133 atoms): 32 to 35 s each on one H100.", "RPBE single point, with a search for lower electronic states, in the DFT code, 2 runs (132 to 133 atoms): 37 to 44 s each on one H100."]}